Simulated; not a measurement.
{"material": "Pnnm FeP₂(010) on Pm-3m CsPbF₃(110)", "family": "junctions of semiconductors and insulators", "design": {"substrate": "CsPbF3", "film": "FeP2", "fit": 1}, "method": "One abrupt interface between two stoichiometric slabs in vacuum, at 0 K, with the film strained to the substrate. Indices are on the axes of each space group's standard setting. Each crystal was relaxed beforehand in r²SCAN+rVV10 in VASP. The learned potential PET-MAD ranked its faces and endings, and with D3 chose the arrangement, and but for magnetic metals and some other magnets set the film's thinning and inner displacements and each slab's far face, which DFT holds as they are. r²SCAN+rVV10 in our DFT code (PAW, 480 eV, dipole correction) relaxed up to 6 Å on each side of the interface, and the same atoms of each slab alone, for up to three pairs of endings. The values are those of the pair with the highest work of separation less the cost of its two cuts, which is the potential's less what the bare slabs gain in DFT. Band edges are those of the unstrained bulk crystals in HSE06, plus any spin–orbit shift, lined up by the atoms' potentials in each slab's middle, and followed to the interface along any field there. The spin–orbit shifts of CsPbF₃ are HSE06's own, on that build. They're how far the whole zone's edges move, against the mean potential, when the coupling is turned on.", "check_against_measurements": {"summary": "The valence offsets were compared with published measurements on 103 pairs, whatever face was measured, and the conduction offsets on 40, many of them derived from measured gaps. They were 0.91 and 0.93 eV off (root mean square). Half of the valence offsets were within 0.38 eV, but 19 missed by over 1 eV, and the worst by 3.9 eV. Sorted afterwards, those with a face that is said to be made neutral by a partly filled plane, or with a warning of a field, did no better than predicting no change, and those with a gap of over 6 eV were about 1.2 eV off. The work and the dipole are unchecked. About a fifth of the library was added after this comparison: most of its magnets, ordered alloys and semimetals, every crystal of over 24 atoms, and those with Pr, Nd or a noble gas.", "properties": {"valence offset": {"bar": "missed, with a mean error in a change of 0.92 eV, against a bar of 0.35 and 1.76 for predicting no change", "least_change_taken_as_resolved": "0.95 eV"}, "conduction offset": {"bar": "missed, with a mean error in a change of 0.70 eV, against a bar of 0.35 and 1.42 for predicting no change", "least_change_taken_as_resolved": "0.95 eV"}}}, "warnings": ["Nothing tests how far the two crystals would react in time, or whether this interface could be grown. Other faces, endings or oxygen contents can give very different values."], "caution": "Some of these results are doubtful; see the notes after them.", "substrate": {"formula": "CsPbF3", "space_group": "Pm-3m", "lattice_lengths_A": [4.801, 4.801, 4.801], "face": "(110)", "cells_in_the_ending": 1, "outer_planes_before_relaxing": "F, CsPbF at 1.7 Å (the cut goes through a plane of F₂, and leaves it partly filled, with F)", "on_the_relaxed_bare_face": "each element's outermost atom lies at a depth of 0.0 Å for F, 0.7 Å for Pb and 1.0 Å for Cs", "hse06_gap_eV": 2.59, "r2scan_rvv10_gap_without_spin_orbit_coupling_eV": 3.04, "spin_orbit_coupling_included": true, "bare_ionisation_energy_eV": 4.84, "bare_electron_affinity_eV": 2.25}, "film": {"formula": "FeP2", "space_group": "Pnnm", "lattice_lengths_A": [4.918, 5.621, 2.711], "face": "(010)", "cells_in_the_ending": 1, "outer_planes_before_relaxing": "P, Fe at 0.7 Å, P at 1.5 Å, P at 2.8 Å", "on_the_relaxed_bare_face": "each element's outermost atom lies at a depth of 0.0 Å for P and 0.9 Å for Fe", "note": "The lattice lengths are the unstrained crystal's, and the bare levels the strained film's.", "hse06_gap_eV": 1.53, "r2scan_rvv10_gap_without_spin_orbit_coupling_eV": 0.68, "spin_orbit_coupling_included": false, "bare_ionisation_energy_eV": 6.45, "bare_electron_affinity_eV": 4.92}, "fit": "5 cells of FeP₂(010) on 2 of CsPbF₃(110), with [100] along [001], in 65.2 Å² and 180 atoms; the film is strained by +0.2% and −2.4% in the plane and +0.6% along its normal", "values": {"valence_offset_eV": 0.15, "conduction_offset_eV": -0.91, "work_of_separation_J_per_m2": 0.53, "shortest_distance_across_A": 2.03, "interface_dipole_eV": 1.77, "alignment": "between types I and II, as the two valence edges are nearly level"}, "standard_errors": {}, "definitions": {"valence_offset_eV": "The film's valence edge less the substrate's.", "conduction_offset_eV": "The film's conduction edge less the substrate's.", "work_of_separation_J_per_m2": "The energy to part the interface into two relaxed slabs, with the film still strained.", "shortest_distance_across_A": "The shortest distance between an atom of the substrate and one of the film.", "interface_dipole_eV": "How far joining raises the film's levels against the substrate's, from where a common vacuum level puts them."}, "search": ["the learned potential PET-MAD, with D3's dispersion, relaxed 32 placings, and has a work of separation of 0.60 J/m² for this one", "CsPbF₃ ends, before relaxing and in one cell of its face, in F, CsPbF at 1.7 Å (the cut goes through a plane of F₂, and leaves it partly filled, with F)", "FeP₂ ends, before relaxing and in one cell of its face, in P, Fe at 0.7 Å, P at 1.5 Å, P at 2.8 Å"], "other_endings": [], "bonding": "shortest distance across 2.03 Å (Fe–F, the film's atom first); contacts within 1.17 times their covalent radii and 0.7 Å of both atoms' shortest: Fe–F 3.1 per nm² at 2.03–2.08 Å, P–Cs 4.6 per nm² at 3.33–3.85 Å", "structure": {"cell_A": [[4.801, 0.0, 0.0], [0.0, 13.581, 0.0], [0.0, 0.0, 56.0]], "symbols": "F Cs Pb F F F Cs Pb F F F Cs Pb F F F Cs Pb F F F Cs Pb F F F Cs Pb F F F Cs Pb F F F Cs Pb F F F Cs Pb F F F Cs Pb F F F Cs Pb F F F Cs Pb F F P Fe P P Fe P P Fe P P Fe P P Fe P P Fe P P Fe P P Fe P P Fe P P Fe P P Fe P P Fe P P Fe P P Fe P P Fe P P Fe P P Fe P P Fe P P Fe P P Fe P P Fe P P Fe P P Fe P P Fe P P Fe P P Fe P P Fe P P Fe P P Fe P P Fe P P Fe P P Fe P P Fe P P Fe P P Fe P P Fe P P Fe P P Fe P P Fe P P Fe P", "substrate_atoms": 60, "positions_from_the_learned_potential_A": [[2.4, 2.37, 7.22], [4.8, 3.56, 8.24], [2.4, 0.25, 7.95], [0.0, 0.37, 8.33], [2.39, 5.19, 9.65], [2.4, 1.35, 9.87], [0.0, 0.02, 11.39], [2.41, 3.43, 11.34], [0.02, 3.49, 11.54], [2.4, 1.7, 13.02], [2.4, 5.09, 13.02], [0.0, 3.4, 14.72], [2.4, 0.0, 14.72], [0.0, 0.0, 14.72], [2.4, 5.09, 16.42], [2.4, 1.7, 16.42], [0.0, 0.0, 18.12], [2.4, 3.4, 18.12], [0.0, 3.4, 18.12], [2.4, 1.7, 19.81], [2.4, 5.09, 19.81], [4.78, 3.43, 21.53], [2.38, 0.05, 21.51], [4.8, 0.1, 21.24], [2.41, 5.09, 23.34], [2.38, 1.83, 23.27], [4.7, 0.05, 24.43], [2.32, 3.61, 25.11], [0.14, 3.58, 24.41], [3.17, 6.09, 26.41], [2.4, 9.16, 7.22], [4.8, 10.35, 8.24], [2.4, 7.04, 7.95], [0.0, 7.16, 8.33], [2.39, 11.98, 9.65], [2.4, 8.14, 9.87], [0.0, 6.81, 11.39], [2.41, 10.22, 11.34], [0.02, 10.28, 11.54], [2.4, 8.49, 13.02], [2.4, 11.88, 13.02], [0.0, 10.19, 14.72], [2.4, 6.79, 14.72], [0.0, 6.79, 14.72], [2.4, 11.88, 16.42], [2.4, 8.49, 16.42], [0.0, 6.79, 18.12], [2.4, 10.19, 18.12], [0.0, 10.19, 18.12], [2.4, 8.49, 19.81], [2.4, 11.88, 19.81], [4.8, 10.22, 21.45], [2.41, 6.82, 21.46], [0.01, 6.88, 21.17], [2.36, 11.89, 23.4], [2.46, 8.67, 22.96], [0.03, 6.86, 24.33], [2.41, 10.15, 24.97], [0.11, 10.19, 24.33], [3.25, 11.86, 26.4], [3.13, 0.79, 48.78], [1.58, 2.14, 47.9], [4.77, 0.78, 47.26], [2.33, 2.13, 45.91], [3.91, 0.78, 45.17], [0.67, 2.14, 44.44], [3.09, 0.77, 43.12], [1.5, 2.13, 42.37], [4.71, 0.78, 41.62], [2.31, 2.13, 40.29], [3.9, 0.77, 39.54], [0.69, 2.13, 38.8], [3.09, 0.77, 37.46], [1.5, 2.13, 36.72], [4.71, 0.78, 35.97], [2.31, 2.13, 34.64], [3.9, 0.77, 33.89], [0.69, 2.13, 33.14], [3.07, 0.78, 31.84], [1.5, 2.14, 31.09], [4.73, 0.78, 30.37], [2.35, 2.14, 29.01], [3.97, 0.79, 28.4], [0.73, 2.12, 27.48], [3.13, 3.5, 48.78], [1.58, 4.85, 47.9], [4.77, 3.5, 47.26], [2.33, 4.85, 45.91], [3.91, 3.49, 45.17], [0.67, 4.85, 44.44], [3.09, 3.49, 43.12], [1.5, 4.85, 42.37], [4.71, 3.49, 41.62], [2.31, 4.85, 40.29], [3.9, 3.49, 39.54], [0.69, 4.85, 38.8], [3.09, 3.49, 37.46], [1.5, 4.85, 36.72], [4.71, 3.49, 35.97], [2.31, 4.85, 34.64], [3.9, 3.49, 33.89], [0.69, 4.85, 33.14], [3.07, 3.5, 31.83], [1.51, 4.85, 31.08], [4.72, 3.5, 30.36], [2.35, 4.83, 28.99], [3.97, 3.48, 28.37], [0.74, 4.81, 27.49], [3.13, 6.22, 48.78], [1.58, 7.57, 47.9], [4.77, 6.21, 47.26], [2.33, 7.57, 45.91], [3.91, 6.21, 45.17], [0.67, 7.57, 44.44], [3.09, 6.21, 43.12], [1.5, 7.57, 42.37], [4.71, 6.21, 41.62], [2.31, 7.57, 40.29], [3.9, 6.21, 39.54], [0.69, 7.57, 38.8], [3.09, 6.21, 37.46], [1.5, 7.57, 36.72], [4.71, 6.21, 35.97], [2.31, 7.57, 34.64], [3.9, 6.21, 33.89], [0.69, 7.57, 33.14], [3.1, 6.21, 31.8], [1.5, 7.56, 31.08], [4.73, 6.21, 30.29], [2.35, 7.57, 29.0], [3.93, 6.2, 28.25], [0.74, 7.64, 27.53], [3.13, 8.93, 48.78], [1.58, 10.28, 47.9], [4.77, 8.93, 47.26], [2.33, 10.28, 45.91], [3.91, 8.93, 45.17], [0.67, 10.28, 44.44], [3.09, 8.92, 43.12], [1.5, 10.28, 42.37], [4.71, 8.93, 41.62], [2.31, 10.28, 40.29], [3.9, 8.92, 39.54], [0.69, 10.28, 38.8], [3.09, 8.92, 37.46], [1.5, 10.28, 36.72], [4.71, 8.93, 35.97], [2.31, 10.28, 34.64], [3.9, 8.92, 33.89], [0.69, 10.28, 33.14], [3.07, 8.92, 31.83], [1.5, 10.29, 31.08], [4.72, 8.93, 30.35], [2.34, 10.29, 29.0], [3.96, 8.93, 28.38], [0.73, 10.27, 27.5], [3.13, 11.65, 48.78], [1.58, 13.0, 47.9], [4.77, 11.65, 47.26], [2.33, 13.0, 45.91], [3.91, 11.64, 45.17], [0.67, 13.0, 44.44], [3.09, 11.64, 43.12], [1.5, 13.0, 42.37], [4.71, 11.64, 41.62], [2.31, 13.0, 40.29], [3.9, 11.64, 39.54], [0.69, 13.0, 38.8], [3.09, 11.64, 37.46], [1.5, 13.0, 36.72], [4.71, 11.64, 35.97], [2.31, 13.0, 34.64], [3.9, 11.64, 33.89], [0.69, 13.0, 33.14], [3.09, 11.64, 31.81], [1.51, 13.0, 31.1], [4.73, 11.64, 30.31], [2.37, 13.02, 29.05], [3.94, 11.66, 28.29], [0.76, 13.06, 27.58]], "relaxed_positions_A": [[2.4, 2.37, 7.22], [4.8, 3.56, 8.24], [2.4, 0.25, 7.95], [0.0, 0.37, 8.33], [2.39, 5.19, 9.65], [2.4, 1.35, 9.87], [0.0, 0.02, 11.39], [2.41, 3.43, 11.34], [0.02, 3.49, 11.54], [2.4, 1.7, 13.02], [2.4, 5.09, 13.02], [0.0, 3.4, 14.72], [2.4, 0.0, 14.72], [0.0, 0.0, 14.72], [2.4, 5.09, 16.42], [2.4, 1.7, 16.42], [0.0, 0.0, 18.12], [2.4, 3.4, 18.12], [0.0, 3.4, 18.12], [2.4, 1.7, 19.81], [2.4, 5.09, 19.81], [4.79, 3.43, 21.47], [2.38, 0.05, 21.48], [4.78, 0.13, 21.19], [2.42, 5.07, 23.33], [2.38, 1.88, 23.22], [4.69, 0.04, 24.38], [2.33, 3.58, 25.02], [0.16, 3.57, 24.32], [3.2, 6.08, 26.42], [2.4, 9.16, 7.22], [4.8, 10.35, 8.24], [2.4, 7.04, 7.95], [0.0, 7.16, 8.33], [2.39, 11.98, 9.65], [2.4, 8.14, 9.87], [0.0, 6.81, 11.39], [2.41, 10.22, 11.34], [0.02, 10.28, 11.54], [2.4, 8.49, 13.02], [2.4, 11.88, 13.02], [0.0, 10.19, 14.72], [2.4, 6.79, 14.72], [0.0, 6.79, 14.72], [2.4, 11.88, 16.42], [2.4, 8.49, 16.42], [0.0, 6.79, 18.12], [2.4, 10.19, 18.12], [0.0, 10.19, 18.12], [2.4, 8.49, 19.81], [2.4, 11.88, 19.81], [4.82, 10.19, 21.43], [2.4, 6.84, 21.44], [-0.02, 6.93, 21.12], [2.37, 11.9, 23.41], [2.48, 8.72, 22.89], [0.03, 6.83, 24.31], [2.43, 10.17, 24.92], [0.13, 10.23, 24.26], [3.28, 11.85, 26.4], [3.15, 0.79, 48.84], [1.59, 2.14, 47.97], [4.79, 0.79, 47.33], [2.34, 2.14, 45.98], [3.92, 0.78, 45.24], [0.69, 2.14, 44.5], [3.11, 0.78, 43.18], [1.52, 2.14, 42.44], [4.73, 0.78, 41.69], [2.33, 2.14, 40.36], [3.92, 0.78, 39.61], [0.7, 2.14, 38.86], [3.11, 0.78, 37.53], [1.52, 2.14, 36.78], [4.73, 0.78, 36.03], [2.33, 2.14, 34.7], [3.92, 0.78, 33.95], [0.7, 2.14, 33.21], [3.09, 0.78, 31.89], [1.51, 2.14, 31.14], [4.74, 0.78, 30.42], [2.34, 2.14, 29.05], [3.97, 0.79, 28.44], [0.71, 2.12, 27.51], [3.15, 3.51, 48.84], [1.59, 4.86, 47.97], [4.79, 3.5, 47.33], [2.34, 4.86, 45.98], [3.92, 3.5, 45.24], [0.69, 4.86, 44.5], [3.11, 3.5, 43.18], [1.52, 4.85, 42.44], [4.73, 3.5, 41.69], [2.33, 4.85, 40.36], [3.92, 3.49, 39.61], [0.7, 4.86, 38.86], [3.11, 3.5, 37.53], [1.52, 4.85, 36.78], [4.73, 3.5, 36.03], [2.33, 4.85, 34.7], [3.92, 3.49, 33.95], [0.7, 4.86, 33.21], [3.09, 3.5, 31.88], [1.52, 4.86, 31.12], [4.74, 3.5, 30.4], [2.33, 4.85, 29.02], [3.97, 3.48, 28.42], [0.74, 4.82, 27.49], [3.15, 6.22, 48.84], [1.59, 7.57, 47.97], [4.79, 6.22, 47.33], [2.34, 7.57, 45.98], [3.92, 6.21, 45.24], [0.69, 7.57, 44.5], [3.11, 6.21, 43.18], [1.52, 7.57, 42.44], [4.73, 6.21, 41.69], [2.33, 7.57, 40.36], [3.92, 6.21, 39.61], [0.7, 7.57, 38.86], [3.11, 6.21, 37.53], [1.52, 7.57, 36.78], [4.73, 6.21, 36.03], [2.33, 7.57, 34.7], [3.92, 6.21, 33.95], [0.7, 7.57, 33.21], [3.11, 6.21, 31.86], [1.52, 7.56, 31.13], [4.74, 6.22, 30.34], [2.34, 7.57, 29.03], [3.95, 6.2, 28.31], [0.74, 7.64, 27.51], [3.15, 8.94, 48.84], [1.59, 10.29, 47.97], [4.79, 8.93, 47.33], [2.34, 10.29, 45.98], [3.92, 8.93, 45.24], [0.69, 10.29, 44.5], [3.11, 8.93, 43.18], [1.52, 10.29, 42.44], [4.73, 8.93, 41.69], [2.33, 10.29, 40.36], [3.92, 8.93, 39.61], [0.7, 10.29, 38.86], [3.11, 8.93, 37.53], [1.52, 10.29, 36.78], [4.73, 8.93, 36.03], [2.33, 10.29, 34.7], [3.92, 8.93, 33.95], [0.7, 10.29, 33.21], [3.09, 8.93, 31.88], [1.52, 10.29, 31.13], [4.74, 8.93, 30.4], [2.33, 10.3, 29.04], [3.96, 8.94, 28.42], [0.73, 10.29, 27.52], [3.15, 11.65, 48.84], [1.59, 13.01, 47.97], [4.79, 11.65, 47.33], [2.34, 13.0, 45.98], [3.92, 11.65, 45.24], [0.69, 13.0, 44.5], [3.11, 11.64, 43.18], [1.52, 13.0, 42.44], [4.73, 11.65, 41.69], [2.33, 13.0, 40.36], [3.92, 11.64, 39.61], [0.7, 13.0, 38.86], [3.11, 11.64, 37.53], [1.52, 13.0, 36.78], [4.73, 11.65, 36.03], [2.33, 13.0, 34.7], [3.92, 11.64, 33.95], [0.7, 13.0, 33.21], [3.1, 11.64, 31.87], [1.52, 13.0, 31.14], [4.74, 11.64, 30.37], [2.34, 13.01, 29.07], [3.96, 11.67, 28.35], [0.76, 13.04, 27.55]], "largest_force_eV_per_A": 0.017}, "notes_on_the_results": {"warnings": ["CsPbF₃'s bare levels, and so the dipole, are those of its partly filled plane, and may be far from a real surface's. So may the line-up, where the crystals hardly bond.", "The joined cell has rearranged, moving an atom of F in CsPbF₃ by 1.3 Å, and another search could end elsewhere.", "Alone, the slab of CsPbF₃ has rearranged, moving an atom of F by 1.3 Å. Its bare levels are that slab's, and the work is measured against it.", "In the joined cell, through much of the slab of CsPbF₃, some distances between neighbours have changed by about 0.4 Å beyond any strain, so it may no longer have the structure that is named.", "The comparison with measurements had no search of the whole zone, and took every spin–orbit shift from r²SCAN, so it doesn't test how the edges of CsPbF₃ and FeP₂ are found here."]}, "run_times": ["structure search with the learned potential PET-MAD and D3 (180 atoms): 329 s on 16 vCPUs (Intel Xeon).", "r²SCAN+rVV10 potentials and edges of a bulk crystal in our DFT code, 2 runs (5 to 6 atoms): 5 to 7 s each on 16 vCPUs (AMD EPYC).", "HSE06 band edges of a bulk crystal in our DFT code, 2 runs (5 to 6 atoms): 5 to 6 s each on 16 vCPUs (AMD EPYC).", "r²SCAN+rVV10 relaxation of a slab in our DFT code, 3 runs (60 to 180 atoms): 40 to 3,230 s each on 16 vCPUs (AMD EPYC, Intel Xeon).", "r²SCAN+rVV10 single point of a slab in our DFT code, 3 runs (60 to 180 atoms): 36 to 465 s each on 16 vCPUs (Intel Xeon).", "HSE06 band edges of CsPbF₃, at listed points and over the zone, in our DFT code (5 atoms): 9 s on 16 vCPUs (AMD EPYC).", "HSE06 band edges of CsPbF₃ over the zone, without and with spin–orbit coupling, each started from r²SCAN, in our DFT code (5 atoms): 24 s on 16 vCPUs (Intel Xeon).", "HSE06 band edges of FeP₂, at listed points and over the zone, in our DFT code (6 atoms): 11 s on 16 vCPUs (AMD EPYC)."]}